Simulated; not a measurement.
{"what": "One Cl atom of 25 eV hits bare Mo(110), along the normal, as an ion from a plasma would", "aimed_at": "point 1 of an evenly scattered sequence", "series": "Other records change one of the energy, the projectile, the angle, the aim and the surface.", "method": "Born–Oppenheimer dynamics on r²SCAN forces from plane-wave PAW DFT in VASP, at a cutoff of 400 eV, with the PAW files Mo_sv_GW and Cl_h, the Γ point, Gaussian smearing of 0.2 eV and no dipole correction. Our script moved the atoms by velocity Verlet, with a varying time step. The slab was relaxed in r²SCAN, to forces of 0.03 eV/Å, and starts at rest, with no thermal or zero-point motion. The Cl arrives as a neutral atom with 25 eV far from the surface, and stands for an ion that has been neutralised on its way in. It starts 1.1 Å beyond a bond's length, without spin, which the metal would soon quench, and at the speed that gives the total energy of the spin-polarised atom far away. The atoms at the slab's back are on weak springs, with friction and a mass of at least 16 daltons, so that they take up the shock as a deep solid would. Atoms over 5.4 Å to the side of the first contact have a weaker friction, which takes up what would have spread sideways, unless the projectile has touched them or they're off their sites. Spin-polarised states are tried as atoms come loose, but only for H and for those with two or more unpaired electrons when free, and not always for fast ones, which can be taken out from 1 Å beyond a bond's length. If a trial's state is lower, and the atom or group that gains the moment is loose, that gets the difference back as motion, having been pulled back by too high a state. Otherwise the difference is lost. Whatever comes clear of the slab is taken out of the cell, and its energy is corrected for the rest of its way by calculating it and the slab apart. The run ends 60 fs after the last atom had 1 eV or was on its way out, or at a limit of time or steps. It goes on for up to 510 fs after the hardest collision while a halogen, or a projectile heavier than He, is driven in and most of the energy is potential, since it may then rebound. If a bond has changed, an atom other than H is over 2 Å from its place, or the slab has gained or lost an atom, it's then relaxed with its back held, which is a sudden quench.", "surface": "The slab was cut from the bulk crystal, with 5 atomic layers. The lowest 2 are held at the bulk's places. For this impact it was repeated sideways, to 2.17 times the area. The cell is Mo₁₃₀, over 182 Å², and 8.8 Å thick. Here only 26 atoms count as its back, and the rest are free.", "known_errors": "This is one trajectory, and no yield or mean. The first collision changes smoothly with the aim and the energy, but what leaves and what damage stays can change wholly with a shift of a few tenths of an Å, as a real surface's vibrations would bring. The surface is undamaged, where one under a plasma is soon disordered. The electrons stay in their ground state, so an ion's neutralisation energy and any heating of the electrons are left out. Along the part of its path that lies no more than 1 Å outside the slab, Lindhard and Scharff's formula puts the projectile's loss to them at 0.7 eV (3% of its energy), which is only a rough guide for so slow an atom. The usual cells' sizes and frictions were tested with the learned potential NEP89 and a ZBL repulsion, on 780 impacts of Ar at 25 to 75 eV on 13 surfaces, against cells of about 800 to 1,500 atoms, which for the amorphous ones were wider but no deeper. The projectile's fate was the same in 97%, and the energy that it kept differed by a mean 0.4% of the impact's. Where either cell lost an atom off its top, both lost as many in about 70%. The counts of broken bonds differed by 28% of their mean. This sort of impact hasn't been checked against measurements.", "depths": "Depths count down from the host's top, which is the highest atom of its own elements in the slab at rest, outside any loose molecule, and are negative above that. Bonds are judged by distance.", "first_atoms_near_the_line_of_flight_in_r²SCAN": [{"atom": "Mo", "depth_Å": 0.0, "off_the_line_by_Å": 0.87, "bonded_to": "10 Mo", "its_shortest_bond_Å": 2.64, "Bader_charge_e": -0.06}, {"atom": "Mo", "depth_Å": 2.12, "off_the_line_by_Å": 0.84, "bonded_to": "14 Mo", "its_shortest_bond_Å": 2.64, "Bader_charge_e": 0.06}, {"atom": "Mo", "depth_Å": 4.37, "off_the_line_by_Å": 0.87, "bonded_to": "14 Mo", "its_shortest_bond_Å": 2.72, "Bader_charge_e": 0.02}, {"atom": "Mo", "depth_Å": 6.62, "off_the_line_by_Å": 0.84, "bonded_to": "14 Mo", "its_shortest_bond_Å": 2.64, "Bader_charge_e": 0.05}], "outcome_in_r²SCAN": "The Cl is reflected, and keeps 6.43 eV (25.7% of its energy). Nothing else leaves within 341 fs. No bond is left broken or new.", "the_trajectory_in_r²SCAN": {"fs": 341, "steps": 121, "the_projectile's_greatest_depth_Å": -0.85, "its_closest_approaches_Å": {"Mo": 1.52}, "what_came_clear": [{"what": "Cl", "through": "the top", "clear_after_fs": 71, "kinetic_energy_far_away_eV": 6.43, "degrees_from_the_normal": 37, "turned_by_degrees": 143, "cost_of_the_rest_of_its_way_when_taken_out_eV": 2.22}], "greatest_kinetic_energy_of_one_of_the_slab's_atoms_eV": {"Mo": {"in_the_trajectory": 10.75, "from_a_head-on_collision_of_two_free_atoms": 19.7}}, "where_the_energy_is_at_the_end_eV": {"the_motion_of_all_that_left": 6.43, "the_motion_of_all_that_stayed": 3.89, "potential_energy": 6.63, "taken_up_by_friction": 8.04, "lost_by_the_total's_error": 0.01}, "some_steps": {"columns": ["fs", "the projectile's depth, Å", "its kinetic energy, eV", "its nearest atom, Å", "the slab's kinetic energy, eV", "the potential energy, eV"], "rows": [[0.7, -3.41, 27.13, "Mo 3.52", 0.0, -2.13], [5.9, -2.78, 28.18, "Mo 2.91", 0.0, -3.19], [10.9, -2.15, 28.81, "Mo 2.31", 0.01, -3.83], [16.1, -1.52, 23.45, "Mo 1.75", 0.07, 1.45], [20.6, -1.1, 10.8, "Mo 1.52", 2.89, 11.38], [24.3, -0.94, 11.13, "Mo 1.68", 8.43, 5.34], [32.2, -0.86, 9.19, "Mo 1.85", 11.2, 4.57], [42.2, -1.16, 7.94, "Mo 1.89", 11.78, 5.21], [51.0, -1.72, 10.18, "Mo 2.47", 11.14, 3.61], [59.6, -2.28, 9.61, "Mo 3.10", 10.52, 4.8], [68.5, -2.82, 8.83, "Mo 3.52", 8.41, 7.67], [113.3, null, null, null, 4.36, 13.45], [329.0, null, null, null, 4.26, 6.38]]}}, "the_hardest_collision": {"about": "The step with the greatest force on the projectile, before anything had left. Its potential energy counts from the slab at rest and the projectile far away, and is a single point in each method on r²SCAN's structures. ", "fs": 20.6, "depth_Å": -1.1, "nearest_atom": "Mo", "distance_Å": 1.52, "r²SCAN_force_eV_per_Å": 60.8, "the_projectile's_kinetic_energy_eV": 10.8, "potential_energy_eV": {"r²SCAN": 11.38, "r²SCAN+rVV10": 11.18, "PBEsol": 10.49, "RPBE": 12.09}, "the_methods'_spread": "1.60 eV, which is 6% of the impact's energy"}, "starting_structure": {"about": "36 atoms at and beneath the first contact, relaxed in r²SCAN. All places are in Cartesian Å, with x and y from the aim, and z from the host's top. The line of flight crosses x = y = 0 at z = 2.00.", "cell": [[8.532, -10.725, 0.0], [13.745, 4.022, 0.0], [0.0, 0.0, 22.8]], "atoms": ["Mo -0.59 -0.64 0.00", "Mo -0.11 2.04 0.00", "Mo 2.26 0.70 0.00", "Mo 1.78 -1.98 0.00", "Mo -2.95 0.70 0.00", "Mo -1.06 -3.32 0.00", "Mo -3.43 -1.98 0.00", "Mo -2.48 3.38 0.00", "Mo 2.73 3.38 0.00", "Mo 4.63 -0.64 0.00", "Mo 0.36 4.72 0.00", "Mo 1.31 -4.66 0.00", "Mo 4.15 -3.32 0.00", "Mo 5.10 2.04 0.00", "Mo -5.33 2.04 0.00", "Mo -5.80 -0.64 0.00", "Mo 0.84 0.03 -2.12", "Mo -1.53 1.37 -2.12", "Mo -2.01 -1.31 -2.12", "Mo 0.36 -2.65 -2.12", "Mo 1.31 2.71 -2.12", "Mo 3.21 -1.31 -2.12", "Mo 3.68 1.37 -2.12", "Mo -1.06 4.05 -2.12", "Mo -4.38 0.03 -2.12", "Mo -2.48 -3.99 -2.12", "Mo -3.90 2.71 -2.12", "Mo 2.73 -3.99 -2.12", "Mo -0.11 -5.33 -2.12", "Mo -0.59 -0.64 -4.37", "Mo -0.11 2.04 -4.37", "Mo 2.26 0.70 -4.37", "Mo 1.78 -1.98 -4.37", "Mo -2.96 0.70 -4.37", "Mo -1.06 -3.32 -4.37", "Mo -3.43 -1.98 -4.37"]}, "run_times": ["r²SCAN relaxation in VASP, 2 runs (130 atoms): 4,029 to 4,378 s each on 32 vCPUs (AMD EPYC).", "single points of a free atom or molecule in VASP, in several spin states (r²SCAN) (1 atoms): 28 s on 16 vCPUs (AMD EPYC).", "a leg of a r²SCAN trajectory in VASP, 3 runs (131 atoms): 11,750 to 12,380 s each on 32 vCPUs (AMD EPYC).", "single points in VASP (r²SCAN, r²SCAN+rVV10, PBEsol, RPBE), 2 runs (130 to 131 atoms): 2,026 to 2,795 s each on 32 vCPUs (AMD EPYC, Intel Xeon).", "single points of a free atom or molecule in VASP, in several spin states (r²SCAN, r²SCAN+rVV10, PBEsol, RPBE) (1 atoms): 68 s on 16 vCPUs (AMD EPYC).", "r²SCAN relaxation in VASP, after an impact (130 atoms): 4,476 s on 32 vCPUs (AMD EPYC).", "r²SCAN single point in VASP, with Bader's charges by critic2 (130 atoms): 1,314 s on 32 vCPUs (AMD EPYC)."]}